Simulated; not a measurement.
{"series": "Adsorption of RuCp2 on the Cl-ended (100) faces of Si and Ge", "what_changes": "the share of Ge", "about": "These values are gathered from the members' own records, and the series may have further members that aren't given here. A pair of members is compared in the methods that have both. The methods disagree on it if two put it in opposite orders, each by more than any stated margin, and it's otherwise too close to tell if one is within that margin. Signs are counted likewise. A percentage is null where the mean size is within the margin. Agreement between methods doesn't show that they're right.", "quantities": [{"quantity": "adsorption energy, in eV", "methods_and_checks": ["Plane-wave PAW DFT, with one adsorbate in a periodic slab's cell. A learned potential proposed the poses, r²SCAN+rVV10 relaxed the best, and the other functionals took its lowest structure, which they relaxed again on metals and left as it was elsewhere, so another form may be lower in them. Each value is for the lowest structure found in which the adsorbate stays whole, counted from the clean slab and the free adsorbate, and is negative for binding. A member that reacted in every start, or in effect in its lowest structure, is missing. Reactions weren't searched for and no barrier was calculated, so a member with no remark on a lower product may be only metastable too. Members can also differ in their cell, as each one's coverage shows, and unlike surfaces in their slab's thickness and in how fully they're ended."], "members": [{"member": "Si(100)-(2×1), with one Cl on each dimer atom", "note": "0.8 per nm²; no bond to the surface; its class is unchecked against measurements", "r²SCAN+rVV10": -0.55, "rev-vdW-DF2": -0.47, "RPBE-D3": -0.47, "HSE06-D3": -0.55, "ωB97M-V": -0.61}, {"member": "Si₀.₅Ge₀.₅(100)-(2×1), with one Cl on each dimer atom", "note": "0.8 per nm²; no bond to the surface; its class is unchecked against measurements; its own record has a doubt", "r²SCAN+rVV10": -0.57, "rev-vdW-DF2": -0.48, "RPBE-D3": -0.49, "HSE06-D3": -0.56}, {"member": "Ge(100)-(2×1), with one Cl on each dimer atom", "note": "0.8 per nm²; no bond to the surface; its class is unchecked against measurements; its own record has a doubt", "r²SCAN+rVV10": -0.59, "rev-vdW-DF2": -0.51, "RPBE-D3": -0.51, "HSE06-D3": -0.56}], "agreement": {"margin": 0.05, "all methods": {"on_each_member's_sign": {"agree": 3, "disagree": 0}, "on_each_pair's_order": {"agree": 0, "disagree": 0, "too_close_to_tell": 3}}, "rev-vdW-DF2 against r²SCAN+rVV10": {"on_each_member's_sign": {"agree": 3, "disagree": 0}, "on_each_pair's_order": {"agree": 0, "disagree": 0, "too_close_to_tell": 3}, "mean_difference": 0.0833, "mean_absolute_difference_as_percent_of_the_mean_size": 14.6, "mean_absolute_difference_in_changes_between_members_as_percent_of_their_mean_size": null}, "RPBE-D3 against r²SCAN+rVV10": {"on_each_member's_sign": {"agree": 3, "disagree": 0}, "on_each_pair's_order": {"agree": 0, "disagree": 0, "too_close_to_tell": 3}, "mean_difference": 0.08, "mean_absolute_difference_as_percent_of_the_mean_size": 14.0, "mean_absolute_difference_in_changes_between_members_as_percent_of_their_mean_size": null}, "HSE06-D3 against r²SCAN+rVV10": {"on_each_member's_sign": {"agree": 3, "disagree": 0}, "on_each_pair's_order": {"agree": 0, "disagree": 0, "too_close_to_tell": 3}, "mean_difference": 0.0133, "mean_absolute_difference_as_percent_of_the_mean_size": 2.3, "mean_absolute_difference_in_changes_between_members_as_percent_of_their_mean_size": null}}}]}